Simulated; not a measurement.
{"reaction": "Hf(CH3)3F + Al(CH3)3 → Hf(CH3)4 + Al(CH3)2F", "what": "Exchange of ligands in the gas: F on Hf changes places with CH3 on the Al of Al(CH3)3.", "about": "One reaction of two uncharged molecules in the gas. The first is a precursor for atomic layer or chemical vapour deposition, a fragment of one or the product of its earlier exchanges, and the other a co-reactant, etchant, by-product or radical that it may meet. Such reactions run where doses overlap, and are only analogues of those on a surface. The reaction was listed by rule, so the same pair may react faster in another way, and its molecules may never have been made. Each is taken as a monomer, though some, such as BH3 and many of Al's, dimerise. Formulas show which atoms are joined, and no multiple bonds.", "method": {"program": "PySCF 2.15.1, in Gaussian basis sets with density fitting. Elements beyond Kr have scalar-relativistic core potentials, and lighter ones no relativity.", "search": "The learned potential OrbMol-v2 searched each molecule's shapes, conformers and spins. It sought the path from random guesses with the bonds half made, and by drawing the free molecules together, and followed each saddle down on both sides. Isomers of one complex are taken to interconvert freely.", "structures": "The lowest few forms of each molecule and the lowest path's saddles were relaxed in ωB97X-D3(BJ), in def2-TZVP with def2-SVP on C and H. So were that path's intermediates, and the reactants' complex and the deepest one where the potential binds them by over 34 kJ/mol, in one whole spin. That functional also gave the harmonic vibrations (by finite differences), the dipoles, the Mayer bond orders and the Hirshfeld charges, whose free atoms are spherical, spin-restricted Hartree–Fock ones.", "energies": "Single points on those structures in def2-TZVPD, with no counterpoise correction. ωB97M-V is the main method, and each molecule has the spin that is lowest in it. Open shells are unrestricted, and so is a singlet saddle, pair's complex or molecule with a partly filled d shell, where ωB97X-D3(BJ) finds that lower. Those states were tested for stability only in that functional, from which the others start. The d⁰ molecules of Cr, Ru and Os were tested too, unless a doubt says otherwise, but are taken as open shells only where all four functionals prefer that by 8 kJ/mol or more, since exact exchange favours it. Other singlet molecules are restricted and untested. r²SCAN has no exact exchange, and usually puts barriers too low. Spin–orbit coupling is left out, but for the levels of free O, OH and halogen atoms, which are from separate first-order PBE0 runs in our DFT code.", "CCSD(T)": "On restricted Hartree–Fock orbitals with a frozen core, in def2-TZVPP, plus MP2's change on going to def2-QZVPP. It isn't extrapolated to a complete basis. Transition metals' outer s and p shells, and the d shells of Ga to Br and In to I, are correlated in these valence bases with no counterpoise correction, which overbinds their saddles and complexes (by up to 26 kJ/mol, or 39%, in a few tests in MP2).", "thermal_terms": "Ideal gases at 1 bar, of rigid rotors with unscaled harmonic vibrations, each in one conformer. The entropy of modes under about 100 cm⁻¹ is damped by Grimme's formula. All the methods share these terms.", "rates": "Transition-state theory from the free reactants over each saddle, with Eckart's tunnelling. That is in series with their meeting, as hard spheres 5 Å across, and with the products' parting, by detailed balance with such a meeting (or for a single product, with its falling apart at kT/h). They're forward rates, in the limit of high pressure, with any complex in a steady state. An error of 10 kJ/mol changes one eightfold at 300 °C. The shared entropies' error can be tenfold too, and isn't in the spread."}, "known_errors": ["Against measurements on small molecules, ωB97M-V missed three of our five marks. Its reaction enthalpies are off by 7 kJ/mol on average (8%) in 27 cases with no transition metal, which passed, and by 20 (24%) in 14 with one, which missed. Its 16 rates of abstraction are off threefold on average, which passed. Its 12 other rates are off twentyfold, and their changes between like cases by 106%, which missed. The worst are its only two of transition metals: Ti(NMe2)4 with NH3 is ten million times too slow, for no known reason, and Fe(CO)4 with H2, which changes spin, 20,000 times too fast. Its 20 activation energies are off by 7 kJ/mol (42%), which missed. In that order CCSD(T), which lacks that Ti case, is off by 6%, 16%, elevenfold, eightfold and 21%. Four more cases have no calculated rate. Nearly all the rates are of silanes and germanes, and none is of Mo, W, Ru, Rh or Ir, nor of an exchange between centres, a silylation, an addition to an oxo or a transfer of O.", "In 47 random cases with a rate, most of them small, a separate search from other random starts gave one over ten times higher in 1 (2%), by 300,000 times, and over ten times lower in 2.", "DFT refines only the potential's lowest saddle for a stage, unless that fails. "], "molecules": {"Hf(CH3)3F": {"spin": "singlet", "reacting_bonds": ["Hf–F 1.91 Å, order 0.98"], "charges_e": ["Hf +0.84"], "dipole_D": 1.23, "symmetry_number": 3}, "Al(CH3)3": {"spin": "singlet", "reacting_bonds": ["Al–C 1.96 Å, order 1.05"], "dipole_D": 0.01, "symmetry_number": 6}, "Hf(CH3)4": {"spin": "singlet", "reacting_bonds": ["Hf–C 2.22 Å, order 1.01"], "charges_e": ["Hf +0.80"], "dipole_D": 0.01, "symmetry_number": 12}, "Al(CH3)2F": {"spin": "singlet", "reacting_bonds": ["Al–F 1.67 Å, order 1.06"], "charges_e": ["Al +0.65"], "dipole_D": 1.97, "symmetry_number": 2}}, "reaction_enthalpy_at_298_K_kJ_mol": {"ωB97M-V": 40.2, "PW6B95-D3(BJ)": 38.2, "PBE0-D3(BJ)": 39.8, "r²SCAN-D4": 39.4, "CCSD(T)": 37.5, "range": "2.7 kJ/mol, 7% of their mean size", "signs": "agree"}, "of_which_zero_point_kJ_mol": -2.5, "reaction_entropy_at_298_K_J_mol_K": -4.4, "ωB97M-V_reaction_free_energy_at_1_bar_kJ_mol": {"100 °C": 41.8, "200 °C": 41.9, "300 °C": 42.1, "400 °C": 42.1}, "paths": [{"whole_spin": "singlet", "tries": 64, "path": "The lowest found. A lower one may exist.", "stages": [{"no_barrier": "On the potential the free reactants can fall together into the products' complex with no barrier. ωB97X-D3(BJ) single points at 23 places on that approach, from +3 to -106 kJ/mol over those molecules in their lowest spins, show none over 4 kJ/mol, though one between two of them wouldn't show, and that functional and basis tend to bind more than ωB97M-V does."}], "lowest_complexes_found": [{"what": "the reactants' complex", "enthalpy_over_the_free_reactants_at_298_K_kJ_mol": {"ωB97M-V": -74.3, "PW6B95-D3(BJ)": -78.6, "PBE0-D3(BJ)": -73.7, "r²SCAN-D4": -75.2, "range": "4.9 kJ/mol, 6% of their mean size", "signs": "agree"}, "entropy_at_298_K_J_mol_K": -209.2, "parting": ["Hf–F 1.92 Å, order 1.03", "Al–C 2.05 Å, order 0.73"], "forming": ["Hf–C 2.57 Å, order 0.39", "Al–F 3.97 Å, order 0.00"], "other_bonds_between_the_two": ["Hf–Al 2.68 Å, order 0.27", "Hf–C 2.62 Å, order 0.35", "C–Al 2.04 Å, order 0.75"], "charge_on_the_first_reactants_atoms_e": -0.08}, {"what": "the products' complex", "enthalpy_over_the_free_reactants_at_298_K_kJ_mol": {"ωB97M-V": -77.6, "PW6B95-D3(BJ)": -78.2, "PBE0-D3(BJ)": -73.9, "r²SCAN-D4": -79.7, "range": "5.8 kJ/mol, 7% of their mean size", "signs": "agree"}, "entropy_at_298_K_J_mol_K": -191.9, "parting": ["Hf–F 2.11 Å, order 0.47", "Al–C 2.06 Å, order 0.73"], "forming": ["Hf–C 2.51 Å, order 0.41", "Al–F 1.84 Å, order 0.54"], "charge_on_the_first_reactants_atoms_e": 0.01}]}], "rates": {"no_saddle": "The methods enter only by the reaction's free energy, so their agreement says nothing of the rate's error.", "°C": [100, 200, 300, 400], "log10_rate_constant_cm3_per_molecule_and_s": {"ωB97M-V": [-15.4, -14.1, -13.3, -12.7], "PW6B95-D3(BJ)": [-15.1, -13.9, -13.1, -12.5], "PBE0-D3(BJ)": [-15.3, -14.1, -13.2, -12.6], "r²SCAN-D4": [-15.3, -14.0, -13.2, -12.6], "CCSD(T)": [-15.0, -13.8, -13.0, -12.5], "range": [0.4, 0.3, 0.3, 0.2]}, "ωB97M-V_log10_chance_per_collision": [-5.9, -4.6, -3.8, -3.3], "ωB97M-V_limited_at_300_°C_by": "the products' parting, so this is only a ceiling, and the need to line up can make the real rate far lower"}, "run_times": ["search over shapes, conformers and spins, with the learned potential OrbMol-v2, 4 runs (10 to 17 atoms): 19 to 46 s each on 4 vCPUs (AMD EPYC, Intel Xeon).", "ωB97X-D3(BJ) relaxations and vibrations, and single points in four functionals, in PySCF, 2 runs (14 to 17 atoms): 252 to 869 s each on 8 vCPUs (AMD EPYC).", "ωB97X-D3(BJ) relaxations and vibrations, and single points in four functionals, in PySCF, 2 runs (10 to 13 atoms): 127 to 320 s each on 4 vCPUs (AMD EPYC).", "search for a reaction's path, with the learned potential OrbMol-v2 (27 atoms): 1,197 s on 16 vCPUs (AMD EPYC).", "ωB97X-D3(BJ) single points along a path, in PySCF (27 atoms): 723 s on 8 vCPUs (AMD EPYC).", "ωB97X-D3(BJ) relaxation of a complex, its vibrations, and single points in four functionals, in PySCF, 2 runs (27 atoms): 2,428 to 6,541 s each on 8 vCPUs (AMD EPYC, Intel Xeon).", "CCSD(T) in a triple-zeta basis, and MP2 in that and a quadruple-zeta one, in PySCF, 2 runs (14 to 17 atoms): 874 to 1,659 s each on 16 vCPUs (AMD EPYC).", "CCSD(T) in a triple-zeta basis, and MP2 in that and a quadruple-zeta one, in PySCF, 2 runs (10 to 13 atoms): 176 to 398 s each on 8 vCPUs (AMD EPYC)."]}